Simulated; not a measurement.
{"property": "how strain changes a point defect's energies", "host": "rock-salt MgO", "formula": "MgO", "defect": "B on a site of Mg paired with an interstitial H", "symbol": "B_Mg–H_i", "method": "Plane-wave PAW DFT, in a supercell of 160 sites with one k-point away from Γ, Gaussian smearing of 0.01 eV and no symmetry, at 0 K and without vibrations, dispersion or spin–orbit coupling. Each charge starts from its own lowest site, structure and spin, which a search of many sites, rebonded shapes and random moves had found in r²SCAN and HSE06, without strain and with an older build. HSE06 relaxed the atoms to 0.005 eV/Å without strain, and to 0.01 at each strain of the series. DD-r²SCAN and r²SCAN each moved the atoms again, without strain. Each method has its own lattice and elastic constants, and its cutoff's middle is 510 eV in HSE06, 570 eV in DD-r²SCAN and 570 eV in r²SCAN. DD-r²SCAN is a dielectric-dependent global hybrid on r²SCAN, whose 33.3% of exact exchange is the inverse of r²SCAN's optical permittivity. G₀W₀ gives only the slope of the host's gap, on r²SCAN's orbitals and lattice and among 6×6×6 k-points. Each relaxed cell was searched for lower electronic states. A strained one starts from the unstrained structure and magnetic order, so another form may come lower under strain. Dipoles come from the stress less the perfect supercell's, averaged over the defect's own symmetry. Charged formation energies have Kumagai and Oba's correction, with r²SCAN's static permittivity and its slope in the strain. Their dipoles take the band edge's own slope, in place of the program's estimated offset.", "known_error": "Against measurements, and as a share of their mean size, HSE06 missed the volumes of 12 dopants in Si, Ge, GaAs and diamond by 20% on average, the pressure shifts of 16 levels in Si, Ge, GaAs and InP by 19%, and the traceless dipoles of 6 defects in Si and diamond by 26%, with every clear sign right. Most of those levels' shifts are largely the band's own. No other host was checked, and so no oxide or nitride.", "definitions": "Strain and stress are positive in tension. The conventional cell's a lies along x and its b in the plane of x and y, and tensors are listed as xx, yy, zz, yz, xz and xy. The elastic dipole is minus the formation energy's slope in the strain, with the atoms' chemical potentials fixed. The relaxation volume is that energy's slope in the pressure, where 1 Å³ is 6.24 meV/GPa. It's the crystal's change of volume at a fixed number of sites. An atom's listed neighbours are only its nearest, and may leave out bonds that are over about a tenth longer. A charged defect's values depend on where its electrons go, and have the Fermi level tied to the valence band's top unless they name the conduction band. Where a strain splits either edge, dipoles and slopes take its mean, while the series takes the highest valence state and the lowest conduction one. Under biaxial strain the crystal is a film on the named plane with a free face, and under uniaxial stress a bar along the named direction with free sides, both by linear elasticity. Slopes are for the printed orientation under each equivalent plane or direction. The series takes at each sign the one that lowers the energy most, as if the defect could turn. Each charge is oriented and turned by itself, so the difference of two charges' printed slopes needn't be a level's.", "notes": [], "host_crystal": {"space_group": "Fm-3m", "a_b_c_Å": {"HSE06": [4.202, 4.202, 4.202], "DD-r²SCAN": [4.166, 4.166, 4.166], "r²SCAN": [4.204, 4.204, 4.204]}, "volume_per_atom_Å3": {"HSE06": 9.27, "DD-r²SCAN": 9.04, "r²SCAN": 9.29}, "bulk_modulus_GPa": {"HSE06": 167, "DD-r²SCAN": 181, "r²SCAN": 167}, "elastic_constants_in_HSE06_GPa": {"C11": 306, "C12": 97, "C44": 155}, "band_gap_eV": {"HSE06": 6.55, "DD-r²SCAN": 8.94, "r²SCAN": 5.69}, "gap_under_pressure_meV_per_GPa": {"HSE06": 64.5, "DD-r²SCAN": 64.7, "r²SCAN": 61.2, "G₀W₀": 73.0}, "dipole_to_add_per_unit_charge_for_the_conduction_band_in_HSE06_eV": [10.8, 10.8, 10.8, 0.0, 0.0, 0.0]}, "states": [{"charge": 2, "net_spin_μB": 0, "structure_in_HSE06": {"point_group_within_0.1_Å": "m", "in_words": "One B lies between the sites, with 3 O at 1.39 to 1.40 Å. One H lies between the sites, with 1 O at 0.97 Å. A site of Mg, which in the perfect crystal has 6 neighbours at a mean 2.10 Å, is empty, with 3 O at 1.78 to 1.83 Å and 3 O at 2.12 to 2.21 Å from its middle. The host's other largest moves are O by 0.35 Å, O by 0.35 Å and O by 0.31 Å.", "nearest_atoms_Å": ["B 0.45 -0.45 0.80", "H -0.34 0.33 -1.00", "O -0.13 0.14 -1.92", "O -0.02 0.02 2.02", "O 1.66 0.03 0.29", "O -0.03 -1.66 0.29", "O -2.32 0.12 0.15", "O -0.12 2.32 0.15"]}, "Bader_charges_and_volumes_in_HSE06": "B +2.38 e and 1.5 Å³; H +0.58 e and 1.6 Å³; the perfect host's Mg +1.74 e and 4.5 Å³; the perfect host's O -1.74 e and 14.1 Å³", "elastic_dipole_eV": {"HSE06": [8.1, 8.1, 5.9, -3.9, 3.9, -2.1], "DD-r²SCAN": [8.0, 8.0, 5.7, -4.2, 4.2, -2.2], "r²SCAN": [8.1, 8.1, 5.9, -4.0, 4.0, -2.1]}, "relaxation_volume_Å3": {"HSE06": 7.1, "DD-r²SCAN": 6.4, "r²SCAN": 7.1}, "relaxation_volume_with_the_Fermi_level_at_the_conduction_band_Å3": {"HSE06": 27.7, "DD-r²SCAN": 27.1, "r²SCAN": 26.7}, "slopes_of_the_formation_energy": {"meV_per_%_of_biaxial_strain": {"(0 0 1)": {"HSE06": -124, "DD-r²SCAN": -125, "r²SCAN": -126}, "(0 1 0), (1 0 0)": {"HSE06": -89, "DD-r²SCAN": -89, "r²SCAN": -91}}, "meV_per_%_of_strain_under_uniaxial_stress": {"[1 1 0]": {"HSE06": -38, "DD-r²SCAN": -36, "r²SCAN": -38}, "[1 -1 0]": {"HSE06": -81, "DD-r²SCAN": -82, "r²SCAN": -82}, "[1 0 -1], [0 1 1]": {"HSE06": -1, "DD-r²SCAN": 3, "r²SCAN": -2}, "[1 0 1], [0 1 -1]": {"HSE06": -83, "DD-r²SCAN": -86, "r²SCAN": -85}}}}, {"charge": 0, "net_spin_μB": 0, "structure_in_HSE06": {"point_group_within_0.1_Å": "3m", "in_words": "One B lies between the sites, with 1 H at 1.14 Å and 3 O at 1.54 Å. One H has 1 B at 1.14 Å, and lies 0.40 Å from a site of Mg, which in the perfect crystal has 6 neighbours at a mean 2.10 Å.", "nearest_atoms_Å": ["B 0.33 -0.33 0.33", "H -0.33 0.33 -0.33", "O 0.03 -0.03 1.81", "O 1.81 -0.03 0.03", "O 0.03 -1.81 0.03"]}, "Bader_charges_and_volumes_in_HSE06": "B +2.21 e and 1.7 Å³; H -0.66 e and 5.3 Å³", "elastic_dipole_eV": {"HSE06": [4.7, 4.7, 4.7, -3.5, 3.5, -3.5], "DD-r²SCAN": [4.9, 4.9, 4.9, -3.6, 3.6, -3.6], "r²SCAN": [4.6, 4.6, 4.6, -3.5, 3.5, -3.5]}, "relaxation_volume_Å3": {"HSE06": 4.5, "DD-r²SCAN": 4.3, "r²SCAN": 4.5}, "slopes_of_the_formation_energy": {"meV_per_%_of_biaxial_strain": {"(0 0 1), (0 1 0), (1 0 0)": {"HSE06": -64, "DD-r²SCAN": -68, "r²SCAN": -64}}, "meV_per_%_of_strain_under_uniaxial_stress": {"[1 1 0], [1 0 -1], [0 1 1]": {"HSE06": 6, "DD-r²SCAN": 6, "r²SCAN": 6}, "[1 -1 0], [1 0 1], [0 1 -1]": {"HSE06": -67, "DD-r²SCAN": -70, "r²SCAN": -67}}}}], "levels": [{"transition": "(+2/0)", "above_the_valence_band_eV": {"HSE06": 3.32, "DD-r²SCAN": 4.41, "r²SCAN": 2.47}, "growth_of_its_distance_from_the_valence_band_meV_per_GPa": {"HSE06": -8, "DD-r²SCAN": -6, "r²SCAN": -8}, "growth_of_its_distance_from_the_conduction_band_meV_per_GPa": {"HSE06": 72, "DD-r²SCAN": 71, "r²SCAN": 69}}], "agreement_of_the_methods": "Each of the defect's volumes and slopes has 3 methods. Of the 12 that aren't close to zero, they agree on every sign, and their range is a median 4% of the largest size. They agree on the order of the charges' volumes.", "series_in_HSE06": {"hydrostatic_pressure": {"volume_change_%": [-1.5, 0.0, 1.5], "pressure_GPa": [2.59, 0.0, -2.42], "band_gap_eV": [6.718, 6.554, 6.395], "charge_+2": {"change_in_formation_energy_meV": [107, 0, -112], "the_same_at_the_conduction_band_meV": [434, 0, -431], "mean_distance_from_B_to_its_3_nearest_O_Å": [1.392, 1.393, 1.394], "mean_distance_from_H_to_its_1_nearest_O_Å": [0.969, 0.969, 0.968]}, "charge_0": {"change_in_formation_energy_meV": [69, 0, -72], "mean_distance_from_B_to_its_1_nearest_H_Å": [1.138, 1.141, 1.145], "mean_distance_from_H_to_its_1_nearest_B_Å": [1.138, 1.141, 1.145]}, "(+2/0)_above_the_valence_band_eV": [3.305, 3.324, 3.344]}, "biaxial_strain_on_(0 0 1)_unless_another_is_named": {"strain_%": [-2.0, -1.0, 0.0, 1.0, 2.0], "stress_GPa": [-7.76, -3.63, 0.0, 3.2, 6.02], "volume_change_per_unit_strain": 1.36, "band_gap_eV": [6.792, 6.671, 6.554, 6.392, 6.232], "rise_of_the_valence_top_beyond_its_mean_slope_meV": [51, 29, 0, 15, 28], "charge_+2": {"plane": ["(0 1 0)", "(0 1 0)", null, "(0 0 1)", "(0 0 1)"], "change_in_formation_energy_meV": [234, 134, 0, -102, -222], "the_same_at_the_conduction_band_meV": [709, 367, 0, -426, -867], "mean_distance_from_B_to_its_3_nearest_O_Å": [1.391, 1.392, 1.393, 1.393, 1.393], "mean_distance_from_H_to_its_1_nearest_O_Å": [0.97, 0.969, 0.969, 0.968, 0.966]}, "charge_0": {"change_in_formation_energy_meV": [104, 58, 0, -69, -150], "mean_distance_from_B_to_its_1_nearest_H_Å": [1.136, 1.138, 1.141, 1.144, 1.148], "mean_distance_from_H_to_its_1_nearest_B_Å": [1.136, 1.138, 1.141, 1.144, 1.148]}, "(+2/0)_above_the_valence_band_eV": [3.259, 3.286, 3.324, 3.34, 3.36]}, "uniaxial_stress_along_[1 1 0]_unless_another_is_named": {"strain_%": [-1.0, 0.0, 1.0], "stress_GPa": [-3.36, 0.0, 3.15], "volume_change_per_unit_strain": 0.65, "band_gap_eV": [6.59, 6.554, 6.438], "rise_of_the_valence_top_beyond_its_mean_slope_meV": [33, 0, 45], "charge_+2": {"direction": ["[1 0 -1]", null, "[1 0 1]"], "change_in_formation_energy_meV": [58, 0, 5], "the_same_at_the_conduction_band_meV": [129, 0, -228], "mean_distance_from_B_to_its_3_nearest_O_Å": [1.392, 1.393, 1.393], "mean_distance_from_H_to_its_1_nearest_O_Å": [0.97, 0.969, 0.969]}, "charge_0": {"direction": ["[1 1 0]", null, "[1 -1 0]"], "change_in_formation_energy_meV": [-10, 0, -68], "mean_distance_from_B_to_its_1_nearest_H_Å": [1.14, 1.141, 1.143], "mean_distance_from_H_to_its_1_nearest_B_Å": [1.14, 1.141, 1.143]}, "(+2/0)_above_the_valence_band_eV": [3.29, 3.324, 3.287]}}, "run_times": ["HSE06 relaxation and search for lower states of the perfect supercell, in the DFT code (160 atoms): 27 s on one H100.", "HSE06 relaxation and search for lower states, in the DFT code, 2 runs (161 atoms): 30 to 31 s each on one H200.", "HSE06 relaxations and searches for lower states under strain of the perfect supercell, in the DFT code (160 atoms): 40 s on one H100.", "HSE06 relaxations and searches for lower states under strain of the perfect supercell, in the DFT code, 6 runs (160 atoms): 38 to 82 s each on one H200.", "HSE06 relaxations and searches for lower states under strain, in the DFT code, 2 runs (161 atoms): 159 to 197 s each on one H200.", "DD-r²SCAN relaxation and search for lower states of the perfect supercell, in the DFT code (160 atoms): 33 s on one H200.", "DD-r²SCAN relaxation and search for lower states, in the DFT code, 2 runs (161 atoms): 37 to 45 s each on one H200.", "r²SCAN relaxation and search for lower states of the perfect supercell, in the DFT code (160 atoms): 104 s on 8 vCPUs (AMD EPYC).", "r²SCAN relaxation and search for lower states, in the DFT code, 2 runs (161 atoms): 110 to 161 s each on 8 vCPUs (AMD EPYC, Intel Xeon)."]}